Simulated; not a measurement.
{"reaction": "Ru(cymene)(tmm) + OH → Ru(cyclo[C(CH(CH2)(CH3))CHCHC(CH3)CHCH])(tmm) + H2O", "what": "Abstraction in the gas: OH takes H from C.", "abbreviations": {"tmm": "trimethylenemethane, C4H6", "cymene": "p-cymene, C10H14"}, "about": "One reaction of two uncharged molecules in the gas. The first is a precursor for atomic layer or chemical vapour deposition, a fragment of one or the product of its earlier exchanges, and the other a co-reactant, etchant, by-product or radical that it may meet. Such reactions run where doses overlap, and are only analogues of those on a surface. The reaction was listed by rule, so the same pair may react faster in another way, and its molecules may never have been made. Each is taken as a monomer, though some, such as BH3 and many of Al's, dimerise. Formulas show which atoms are joined, and no multiple bonds.", "method": {"program": "PySCF 2.15.1, in Gaussian basis sets with density fitting. Elements beyond Kr have scalar-relativistic core potentials, and lighter ones no relativity.", "search": "The learned potential OrbMol-v2 searched each molecule's shapes, conformers and spins. It sought the path from random guesses with the bonds half made, and by drawing the free molecules together, and followed each saddle down on both sides. Isomers of one complex are taken to interconvert freely.", "structures": "The lowest few forms of each molecule and the lowest path's saddles were relaxed in ωB97X-D3(BJ), in def2-TZVP with def2-SVP on C and H. So were that path's intermediates, and the reactants' complex and the deepest one where the potential binds them by over 34 kJ/mol, in one whole spin. That functional also gave the harmonic vibrations (by finite differences), the dipoles, the Mayer bond orders and the Hirshfeld charges, whose free atoms are spherical, spin-restricted Hartree–Fock ones.", "energies": "Single points on those structures in def2-TZVPD, with no counterpoise correction. ωB97M-V is the main method, and each molecule has the spin that is lowest in it. Open shells are unrestricted, and so is a singlet saddle, pair's complex or molecule with a partly filled d shell, where ωB97X-D3(BJ) finds that lower. Those states were tested for stability only in that functional, from which the others start. The d⁰ molecules of Cr, Ru and Os were tested too, unless a doubt says otherwise, but are taken as open shells only where all four functionals prefer that by 8 kJ/mol or more, since exact exchange favours it. Other singlet molecules are restricted and untested. r²SCAN has no exact exchange, and usually puts barriers too low. Spin–orbit coupling is left out, but for the levels of free O, OH and halogen atoms, which are from separate first-order PBE0 runs in our DFT code.", "thermal_terms": "Ideal gases at 1 bar, of rigid rotors with unscaled harmonic vibrations, each in one conformer. The entropy of modes under about 100 cm⁻¹ is damped by Grimme's formula. All the methods share these terms.", "rates": "Transition-state theory from the free reactants over each saddle, with Eckart's tunnelling. That is in series with their meeting, as hard spheres 5 Å across, and with the products' parting, by detailed balance with such a meeting (or for a single product, with its falling apart at kT/h). They're forward rates, in the limit of high pressure, with any complex in a steady state. An error of 10 kJ/mol changes one eightfold at 300 °C. The shared entropies' error can be tenfold too, and isn't in the spread."}, "known_errors": ["Against measurements on small molecules, ωB97M-V missed three of our five marks. Its reaction enthalpies are off by 7 kJ/mol on average (8%) in 27 cases with no transition metal, which passed, and by 20 (24%) in 14 with one, which missed. Its 16 rates of abstraction are off threefold on average, which passed. Its 12 other rates are off twentyfold, and their changes between like cases by 106%, which missed. The worst are its only two of transition metals: Ti(NMe2)4 with NH3 is ten million times too slow, for no known reason, and Fe(CO)4 with H2, which changes spin, 20,000 times too fast. Its 20 activation energies are off by 7 kJ/mol (42%), which missed. In that order CCSD(T), which lacks that Ti case, is off by 6%, 16%, elevenfold, eightfold and 21%. Four more cases have no calculated rate. Nearly all the rates are of silanes and germanes, and none is of Mo, W, Ru, Rh or Ir, nor of an exchange between centres, a silylation, an addition to an oxo or a transfer of O.", "In 47 random cases with a rate, most of them small, a separate search from other random starts gave one over ten times higher in 1 (2%), by 300,000 times, and over ten times lower in 2.", "DFT refines only the potential's lowest saddle for a stage, unless that fails. "], "molecules": {"Ru(cymene)(tmm)": {"spin": "singlet", "reacting_bonds": ["C–H 1.10 Å, order 0.97"], "charges_e": ["Ru +0.34", "C -0.12"], "dipole_D": 2.53, "symmetry_number": 1}, "OH": {"spin": "doublet", "dipole_D": 1.75, "symmetry_number": 1}, "Ru(cyclo[C(CH(CH2)(CH3))CHCHC(CH3)CHCH])(tmm)": {"spin": "doublet", "charges_e": ["Ru +0.34"], "dipole_D": 2.6, "symmetry_number": 1}, "H2O": {"spin": "singlet", "reacting_bonds": ["O–H 0.96 Å, order 1.00"], "dipole_D": 2.05, "symmetry_number": 2}}, "reaction_enthalpy_at_298_K_kJ_mol": {"ωB97M-V": -66.3, "PW6B95-D3(BJ)": -66.4, "PBE0-D3(BJ)": -69.6, "r²SCAN-D4": -76.2, "range": "9.9 kJ/mol, 14% of their mean size", "signs": "agree"}, "of_which_zero_point_kJ_mol": -6.0, "reaction_entropy_at_298_K_J_mol_K": 12.9, "ωB97M-V_reaction_free_energy_at_1_bar_kJ_mol": {"100 °C": -71.2, "200 °C": -72.7, "300 °C": -74.4, "400 °C": -76.1}, "paths": [{"whole_spin": "doublet", "tries": 224, "path": "The lowest found. A lower one may exist.", "stages": [{"saddle_between": "the reactants' complex and the products' complex, by descents on the potential, whose saddle is like this one", "imaginary_mode_cm-1": "1043i", "enthalpy_over_the_free_reactants_at_298_K_kJ_mol": {"ωB97M-V": -5.9, "PW6B95-D3(BJ)": -16.7, "PBE0-D3(BJ)": -17.5, "r²SCAN-D4": -29.5, "range": "23.6 kJ/mol, 136% of their mean size", "signs": "agree"}, "of_which_zero_point_kJ_mol": -2.9, "entropy_at_298_K_J_mol_K": -154.5, "parting": ["C–H 1.22 Å, order 0.68"], "forming": ["O–H 1.31 Å, order 0.39"], "charge_on_the_first_reactants_atoms_e": 0.14, "spin_on_them": 0.4, "structure_Å": "Ru 0.00 0.00 0.00; C -0.08 0.66 -2.04; H 0.78 1.25 -2.37; H -1.06 1.04 -2.36; C 0.08 -0.75 -1.88; C -1.05 -1.40 -1.28; H -2.05 -1.07 -1.58; H -0.97 -2.47 -1.06; C 1.34 -1.12 -1.29; H 2.24 -0.58 -1.61; H 1.49 -2.18 -1.04; C -1.99 2.69 0.32; H -2.92 2.19 -0.01; H -2.26 3.48 1.04; H -1.53 3.17 -0.56; C -1.05 1.70 0.94; C -1.51 0.49 1.51; H -2.58 0.25 1.46; C -0.61 -0.45 2.10; H -1.00 -1.38 2.51; C 0.78 -0.21 2.12; C 1.77 -1.15 2.80; H 2.62 -0.51 3.11; C 1.19 -1.78 4.07; H 0.75 -1.02 4.73; H 1.99 -2.31 4.63; H 0.42 -2.53 3.82; C 2.34 -2.20 1.87; H 1.43 -2.94 1.52; H 3.04 -2.89 2.37; H 2.75 -1.80 0.94; C 1.26 1.00 1.51; H 2.34 1.19 1.47; C 0.37 1.93 0.94; H 0.76 2.83 0.45; O 0.29 -3.47 1.16; H -0.05 -2.67 0.72"}], "lowest_complexes_found": [{"what": "the reactants' complex", "enthalpy_over_the_free_reactants_at_298_K_kJ_mol": {"signs": "agree"}, "entropy_at_298_K_J_mol_K": -119.3, "parting": ["C–H 1.10 Å, order 0.96"], "forming": ["O–H 2.84 Å, order 0.00"], "other_bonds_between_the_two": ["Ru–O 1.92 Å, order 0.89"], "charge_on_the_first_reactants_atoms_e": 0.27, "spin_on_them": 0.9}]}], "rates": {"°C": [100, 200, 300, 400], "log10_rate_constant_cm3_per_molecule_and_s": {"ωB97M-V": [-13.7, -13.6, -13.6, -13.5], "PW6B95-D3(BJ)": [-12.1, -12.4, -12.6, -12.7], "PBE0-D3(BJ)": [-12.0, -12.3, -12.5, -12.6], "r²SCAN-D4": [-10.4, -11.0, -11.4, -11.7], "range": [3.3, 2.6, 2.2, 1.8]}, "ωB97M-V_log10_chance_per_collision": [-4.4, -4.4, -4.4, -4.4], "ωB97M-V_limited_at_300_°C_by": "a saddle", "ωB97M-V_tunnelling_factor_at_the_highest_saddle": [1.0, 1.0, 1.0, 1.0]}, "run_times": ["search over shapes, conformers and spins, with the learned potential OrbMol-v2, 2 runs (34 to 35 atoms): 270 to 330 s each on 16 vCPUs (AMD EPYC).", "ωB97X-D3(BJ) relaxations and vibrations, and single points in four functionals, in PySCF, 2 runs (34 to 35 atoms): 7,254 to 9,365 s each on 16 vCPUs (AMD EPYC).", "search over shapes, conformers and spins, with the learned potential OrbMol-v2, 2 runs (2 to 3 atoms): 9 to 13 s each on 4 vCPUs (Intel Xeon).", "ωB97X-D3(BJ) relaxations and vibrations, and single points in four functionals, in PySCF, 2 runs (2 to 3 atoms): 7 to 18 s each on 4 vCPUs (AMD EPYC).", "search for a reaction's path, with the learned potential OrbMol-v2, 2 runs (37 atoms): 1,655 to 3,226 s each on 16 vCPUs (AMD EPYC).", "ωB97X-D3(BJ) saddle search and vibrations, and single points in four functionals, in PySCF (37 atoms): 12,165 s on 16 vCPUs (Intel Xeon).", "ωB97X-D3(BJ) relaxation of a complex, its vibrations, and single points in four functionals, in PySCF (37 atoms): 13,136 s on 16 vCPUs (AMD EPYC)."]}